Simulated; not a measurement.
{"material": "Pbam Bi₂Al₄O₉(010) on P-3m1 Bi₄GeTe₇(0001)", "family": "junctions of semiconductors and insulators", "design": {"substrate": "Bi4GeTe7", "film": "Bi2Al4O9", "fit": 1}, "method": "Our DFT code. r²SCAN+rVV10 with PAW at 480 eV and a dipole correction, on two stoichiometric slabs that meet at one interface, in vacuum. A metal's slab is about 12 Å thick, and another's about 18 to 22 Å, or less in the densest crystals. The learned potential PET-MAD, with D3, thins the strained film, relaxes each slab's far face, and searches the placings of a few stored endings. It moves a magnetic metal, and some other magnets, only as a whole, and those thin as a usual metal does. For up to three pairs of endings, DFT then relaxes up to 6 Å on each side of the interface, with the rest of the film rigid, and the same atoms of each slab alone. The values are those of the pair with the highest work of separation less the cost of its two cuts, which is the potential's less what the bare slabs gain in DFT. Band edges are the unstrained bulk crystals' in HSE06, plus spin–orbit shifts from r²SCAN in VASP where an element is as heavy as Cu (in a magnet, only with Se, Br, Te or I). They are lined up by the atoms' potentials in each slab's middle, and followed to the interface along any field there. Where a metal's carriers enter r²SCAN's own bands, they are read just behind the relaxed atoms. The crystals were relaxed once beforehand in VASP's r²SCAN+rVV10, and PET-MAD ranked their faces.", "check_against_measurements": {"summary": "The valence offsets were compared with published measurements on 103 pairs, whatever face was measured, and the conduction offsets on 40, many of them derived from measured gaps. They were 0.91 and 0.93 eV off (root mean square). Half of the valence offsets were within 0.38 eV, but 19 missed by over 1 eV, and the worst by 3.9 eV. Sorted afterwards, those with a face that is said to be made neutral by a partly filled plane, or with a warning of a field, did no better than predicting no change, and those with a gap of over 6 eV were about 1.2 eV off. The work and the dipole are unchecked. About a fifth of the library was added after this comparison: most of its magnets, ordered alloys and semimetals, every crystal of over 24 atoms, and those with Pr, Nd or a noble gas.", "properties": {"valence offset": {"bar": "missed, with a mean error in a change of 0.92 eV, against a bar of 0.35 and 1.76 for predicting no change", "least_change_taken_as_resolved": "0.95 eV"}, "conduction offset": {"bar": "missed, with a mean error in a change of 0.70 eV, against a bar of 0.35 and 1.42 for predicting no change", "least_change_taken_as_resolved": "0.95 eV"}}}, "no_result": "The band edges of bulk Bi₄GeTe₇ couldn't be calculated, so no DFT was run on the interface. The electrons did not reach self-consistency.", "run_times": ["r²SCAN+rVV10 potentials and edges of a bulk crystal in our DFT code, 2 runs (12 to 30 atoms): 7 s each on 16 vCPUs (AMD EPYC).", "HSE06 band edges of a bulk crystal in our DFT code (12 atoms): 29 s on 16 vCPUs (AMD EPYC).", "HSE06 band edges of a bulk crystal in our DFT code (30 atoms): 16 s on 60 vCPUs (AMD EPYC).", "structure search with the learned potential PET-MAD and D3 (321 atoms): 2,230 s on 16 vCPUs (AMD EPYC)."]}